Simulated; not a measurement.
{"formula": "Sr2AuIn7", "space_group": "P4mm", "property": "Bader charges", "method": {"name": "r²SCAN, with Bader's analysis of the density", "program": "our DFT code", "known_error": "In our tests on over 100 crystals, our DFT code's and VASP's mean charges of an element differed by 0.01 e in the median, and by about 0.3 e at most, in perchlorates, where our DFT code's match a calculation with all the electrons."}, "notes": ["Sites are numbered by element in the order of the structure's list, and are given only where an element's atoms differ by 0.05 e or more.", "A Bader charge is not an oxidation state: in a salt it's usually smaller, and in an alloy it also counts how the atoms share the space.", "Our own script averages the atoms' charges, and gives any maximum of the density on a bond between two like atoms of a non-metal or metalloid to those atoms.", "Electrons between the atoms, as in an electride, count as an atom's unless the density has a maximum there.", "The values leave out spin–orbit coupling."], "structure": {"cell": {"a": 4.706, "c": 12.466}, "sites": [["Sr", "1a", 0, 0, 0], ["Sr", "1b", 0.5, 0.5, 0.4856], ["Au", "1a", 0, 0, 0.3797], ["In", "1a", 0, 0, 0.5948], ["In", "1b", 0.5, 0.5, 0.1093], ["In", "1b", 0.5, 0.5, 0.8847], ["In", "2c", 0.5, 0, 0.2552], ["In", "2c", 0.5, 0, 0.7412]], "relaxed_in": "r²SCAN", "starting_structure": "a guess, made by putting other elements into another crystal's structure, and relaxing or resizing it with learned potentials"}, "values": {"mean_charges_e": {"Sr": 1.42, "Au": -1.23, "In": -0.23}, "charges_of_unlike_sites_e": {"In1": -0.25, "In2": -0.6, "In3": -0.52, "In4": 0.09, "In5": -0.2}, "mean_basin_volumes_Å3": {"Sr": 21.9, "Au": 31.0, "In": 28.8}}, "ground_state": {"method": "r²SCAN", "program": "our DFT code", "energy_above_hull_meV_per_atom": 0, "magnetic_order": "none"}, "run_times": {"this_property": ["Our DFT code, r²SCAN single point with Bader charges (10 atoms, 324 k-points): 32 s on 4 vCPUs (AMD EPYC)."]}}